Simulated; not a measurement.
{"reaction": "MoOF4 + cyclo[OSiH2OSiH2] → MoO(OSiH2OSiH2F)F3", "site": "cyclo[OSiH2OSiH2] stands for a siloxane ring of two Si. The surface is silica.", "what": "Exchange, which opens the ring. It breaks Mo–F and Si–O, and makes Mo–O and Si–F.", "about": "In area-selective deposition, unwanted growth often starts at a few sites or flaws of the surface that should stay bare. This is one first reaction at such a site, of a precursor, a fragment of one, an inhibitor, a co-reactant or a by-product. The second reactant is a small molecule that stands for one site of a surface, and its other groups only cap the bonds that would go on into the solid. It's free in the gas, so it lacks the solid's stiffness, crowding and neighbouring sites, and a cap that bends round and binds can set a value or a trend. Each molecule is taken as a monomer, though some dimerise, as many of Al's do. The entropies and rates are those of two free molecules, so they don't give a chance of sticking to a surface. The reaction was listed by rule, so the same pair may react faster in another way, and its molecules may never have been made. A complex may be held by a cap, and needn't be the lowest. Formulas show which atoms were joined at the start, and no multiple bonds.", "method": {"program": "PySCF 2.15.1, in Gaussian basis sets with density fitting. Elements beyond Kr have scalar-relativistic core potentials, and lighter ones no relativity.", "search": "The learned potential OrbMol-v2 searched each molecule's shapes, conformers and spins. It sought the path from random guesses with the bonds half made, and by drawing the free molecules together, and followed each saddle down on both sides. Isomers of one complex are taken to interconvert freely.", "structures": "The lowest few forms of each molecule and the lowest path's saddles were relaxed in ωB97X-D3(BJ), in def2-TZVP with def2-SVP on C and H. So were that path's intermediates, and the reactants' complex and the deepest one where the potential binds them by over 34 kJ/mol, in one whole spin. That functional also gave the harmonic vibrations (by finite differences), the dipoles, the Mayer bond orders and the Hirshfeld charges, whose free atoms are spherical, spin-restricted Hartree–Fock ones.", "energies": "Single points on those structures in def2-TZVPD, with no counterpoise correction. ωB97M-V is the main method, and each molecule has the spin that is lowest in it. Open shells are unrestricted, and so is a singlet saddle, pair's complex or molecule with a partly filled d shell, where ωB97X-D3(BJ) finds that lower. Those states were tested for stability only in that functional, from which the others start. The d⁰ molecules of Cr, Ru and Os were tested too, unless a doubt says otherwise, but are taken as open shells only where all four functionals prefer that by 8 kJ/mol or more, since exact exchange favours it. Other singlet molecules are restricted and untested. r²SCAN has no exact exchange, and usually puts barriers too low. Spin–orbit coupling is left out, but for the levels of free O, OH and halogen atoms, which are from separate first-order PBE0 runs in our DFT code.", "CCSD(T)": "On restricted Hartree–Fock orbitals with a frozen core, in def2-TZVPP, plus MP2's change on going to def2-QZVPP. It isn't extrapolated to a complete basis. Transition metals' outer s and p shells, and the d shells of Ga to Br and In to I, are correlated in these valence bases with no counterpoise correction, which overbinds their saddles and complexes (by up to 26 kJ/mol, or 39%, in a few tests in MP2).", "thermal_terms": "Ideal gases at 1 bar, of rigid rotors with unscaled harmonic vibrations, each in one conformer. The entropy of modes under about 100 cm⁻¹ is damped by Grimme's formula. All the methods share these terms.", "rates": "Transition-state theory from the free reactants over each saddle, with Eckart's tunnelling. That is in series with their meeting, as hard spheres 5 Å across, and with the products' parting, by detailed balance with such a meeting (or for a single product, with its falling apart at kT/h). They're forward rates, in the limit of high pressure, with any complex in a steady state. An error of 10 kJ/mol changes one eightfold at 300 °C. The shared entropies' error can be tenfold too, and isn't in the spread."}, "known_errors": ["Against measurements on small molecules, ωB97M-V missed three of our five marks. Its reaction enthalpies are off by 7 kJ/mol on average (8%) in 27 cases with no transition metal, which passed, and by 20 (24%) in 14 with one, which missed. Its 16 rates of abstraction are off threefold on average, which passed. Its 12 other rates are off twentyfold, and their changes between like cases by 106%, which missed. The worst are its only two of transition metals: Ti(NMe2)4 with NH3 is ten million times too slow, for no known reason, and Fe(CO)4 with H2, which changes spin, 20,000 times too fast. Its 20 activation energies are off by 7 kJ/mol (42%), which missed. In that order CCSD(T), which lacks that Ti case, is off by 6%, 16%, elevenfold, eightfold and 21%. Four more cases have no calculated rate. Nearly all the rates are of silanes and germanes, and none is of Mo, W, Ru, Rh or Ir, nor of an exchange between centres, a silylation, an addition to an oxo or a transfer of O.", "In 47 random cases with a rate, most of them small, a separate search from other random starts gave one over ten times higher in 1 (2%), by 300,000 times, and over ten times lower in 2.", "DFT refines only the potential's lowest saddle for a stage, unless that fails. ", "No site's model was checked against a measurement on a surface. So a small difference between two sites may be chance."], "molecules": {"MoOF4": {"spin": "singlet", "reacting_bonds": ["Mo–F 1.84 Å, order 0.90"], "charges_e": ["Mo +1.13"], "dipole_D": 0.24, "symmetry_number": 4}, "cyclo[OSiH2OSiH2]": {"spin": "singlet", "reacting_bonds": ["Si–O 1.68 Å, order 1.06"], "charges_e": ["Si +0.50"], "dipole_D": 0.0, "symmetry_number": 4}, "MoO(OSiH2OSiH2F)F3": {"spin": "singlet", "reacting_bonds": ["Mo–O 1.85 Å, order 0.95", "Si–F 1.63 Å, order 0.95"], "charges_e": ["Mo +1.06", "Si +0.52"], "dipole_D": 3.47, "symmetry_number": 1}}, "the_parted_bond_in_the_product": "Mo–F 2.58 Å, order 0.15", "reaction_enthalpy_at_298_K_kJ_mol": {"ωB97M-V": -183.6, "PW6B95-D3(BJ)": -184.2, "PBE0-D3(BJ)": -178.2, "r²SCAN-D4": -183.5, "CCSD(T)": -194.3, "range": "16.1 kJ/mol, 9% of their mean size", "signs": "agree"}, "of_which_zero_point_kJ_mol": 5.2, "reaction_entropy_at_298_K_J_mol_K": -143.3, "ωB97M-V_reaction_free_energy_at_1_bar_kJ_mol": {"100 °C": -129.3, "200 °C": -113.9, "300 °C": -98.7, "400 °C": -83.5}, "paths": [{"whole_spin": "singlet", "tries": 240, "path": "The lowest found. A lower one may exist.", "stages": [{"saddle_between": "the reactants' complex and the product, by descents in DFT", "imaginary_mode_cm-1": "165i", "enthalpy_over_the_free_reactants_at_298_K_kJ_mol": {"ωB97M-V": -32.4, "PW6B95-D3(BJ)": -33.2, "PBE0-D3(BJ)": -25.9, "r²SCAN-D4": -29.9, "CCSD(T)": -41.5, "range": "15.6 kJ/mol, 48% of their mean size", "signs": "agree"}, "of_which_zero_point_kJ_mol": 4.4, "entropy_at_298_K_J_mol_K": -165.0, "parting": ["Mo–F 2.09 Å, order 0.38", "Si–O 1.94 Å, order 0.54"], "forming": ["Mo–O 2.08 Å, order 0.42", "Si–F 1.82 Å, order 0.57"], "charge_on_the_first_reactants_atoms_e": 0.08, "structure_Å": "Mo 0.00 0.00 0.00; F -0.82 0.96 1.30; F 0.82 -0.79 -1.76; F 1.57 0.97 0.16; F -1.59 -0.68 -0.62; O 0.54 -1.36 0.74; O -0.25 1.27 -1.63; Si 0.54 0.36 -3.15; H -0.73 -0.15 -3.69; H 1.70 -0.29 -3.79; O 0.88 1.96 -3.56; Si 0.20 2.74 -2.29; H -0.99 3.55 -2.63; H 1.15 3.49 -1.44"}], "lowest_complexes_found": [{"what": "the reactants' complex", "enthalpy_over_the_free_reactants_at_298_K_kJ_mol": {"ωB97M-V": -78.0, "PW6B95-D3(BJ)": -75.2, "PBE0-D3(BJ)": -71.2, "r²SCAN-D4": -73.5, "range": "6.8 kJ/mol, 9% of their mean size", "signs": "agree"}, "entropy_at_298_K_J_mol_K": -143.4, "parting": ["Mo–F 1.87 Å, order 0.84", "Si–O 1.70 Å, order 0.86"], "forming": ["Mo–O 2.30 Å, order 0.23", "Si–F 2.90 Å, order 0.03"], "charge_on_the_first_reactants_atoms_e": -0.12}]}], "rates": {"°C": [100, 200, 300, 400], "log10_rate_constant_cm3_per_molecule_and_s": {"ωB97M-V": [-10.6, -11.4, -11.9, -12.2], "PW6B95-D3(BJ)": [-10.5, -11.3, -11.8, -12.1], "PBE0-D3(BJ)": [-11.5, -12.1, -12.5, -12.7], "r²SCAN-D4": [-10.9, -11.6, -12.1, -12.4], "CCSD(T)": [-9.7, -10.4, -11.0, -11.5], "range": [1.8, 1.7, 1.5, 1.2]}, "ωB97M-V_log10_chance_per_collision": [-1.0, -1.9, -2.4, -2.8], "ωB97M-V_limited_at_300_°C_by": "a saddle", "ωB97M-V_tunnelling_factor_at_the_highest_saddle": [1.0, 1.0, 1.0, 1.0]}, "doubts": ["Some of these results are doubtful; see the notes after them."], "notes_on_the_results": {"doubts": ["In the product the new group has bent back and binds the metal again (Mo–F 2.58 Å, order 0.15), which lowers its enthalpy and entropy. A surface may not allow that, unless it's by a neighbouring group of the site itself.", "Its highest saddle lies below the free reactants in electronic energy, where transition-state theory overstates the rate. No barrier was sought on the way into the complex before it."]}, "run_times": ["search over shapes, conformers and spins, with the learned potential OrbMol-v2, 3 runs (6 to 14 atoms): 16 to 48 s each on 4 vCPUs (AMD EPYC, Intel Xeon).", "ωB97X-D3(BJ) relaxations and vibrations, and single points in four functionals, in PySCF, 2 runs (6 to 8 atoms): 87 to 175 s each on 8 vCPUs (AMD EPYC).", "ωB97X-D3(BJ) relaxations and vibrations, and single points in four functionals, in PySCF (14 atoms): 790 s on 16 vCPUs (AMD EPYC).", "search for a reaction's path, with the learned potential OrbMol-v2, 2 runs (14 atoms): 344 to 646 s each on 16 vCPUs (AMD EPYC).", "ωB97X-D3(BJ) saddle search and vibrations, and single points in four functionals, in PySCF (14 atoms): 2,180 s on 16 vCPUs (AMD EPYC).", "ωB97X-D3(BJ) relaxation of a complex, its vibrations, and single points in four functionals, in PySCF (14 atoms): 1,233 s on 16 vCPUs (AMD EPYC).", "CCSD(T) in a triple-zeta basis, and MP2 in that and a quadruple-zeta one, in PySCF, 2 runs (14 atoms): 4,639 to 6,453 s each on 32 vCPUs (AMD EPYC).", "CCSD(T) in a triple-zeta basis, and MP2 in that and a quadruple-zeta one, in PySCF, 2 runs (6 to 8 atoms): 163 to 485 s each on 8 vCPUs (AMD EPYC)."]}